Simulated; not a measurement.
{"series": "Selective deposition: MoO₂Br₂ [dibromodioxomolybdenum] on a layer of aniline on each surface", "what_changes": "the surface", "about": "These values are gathered from the members' own records, and the series may have further members that aren't given here. A pair of members is compared in the methods that have both. The methods disagree on it if two put it in opposite orders, each by more than any stated margin, and it's otherwise too close to tell if one is within that margin. Signs are counted likewise. A percentage is null where the mean size is within the margin. Agreement between methods doesn't show that they're right.", "quantities": [{"quantity": "the whole precursor's adsorption energy on the full layer, in eV", "methods_and_checks": ["Plane-wave PAW DFT on slabs in the DFT code. Learned potentials proposed the structures, r²SCAN+rVV10 converged them, and any other method is a single point on those. Energies have no zero-point terms. Each member has the fastest of its searched reactions, by transition-state theory at 250 °C and 10 Pa, so the sort can change along the series. A product can fall back until its by-product leaves, or until a further step uses it up, which is assumed to take a second. An H atom that splits off an arriving molecule on a metal is assumed not to return. The layer is one packing in a small periodic cell, on an ideal slab, and a missing molecule repeats in every cell. A real layer has a range of gaps, and boundaries and dirt, and can spread aside to make room. A co-reactant can also change it, as by hydrolysing a silane's remaining ligands. So these numbers don't say whether a real film grows. No barrier in a layer has been checked against a measurement. Forty cases on layers were searched again, from another seed and with twice the effort. In r²SCAN+rVV10, 76 bound states moved by 0.06 eV on average (5% of the binding), and three were lower by 0.2 to 0.9 eV. 126 reactions' tops moved by 0.15 eV (13% of their mean distance from the gas's level): 12 were lower by 0.2 to 1.3 eV, and 14 higher by 0.2 to 1.0. So the fastest rate at 250 °C moved over a hundredfold on 17 of 75 faces. Both searches share their potentials and their rules for sites, and can miss the same path. These are calculated steps on ideal slabs, and no forecast of whether or where a film grows, even where the methods agree. A rule that we built on such steps called 22 of 50 published cases of selective deposition rightly (44%), where always saying “no selectivity” gets 25."], "members": [{"member": "amorphous Al₂O₃ with 7.2 OH per nm²", "r²SCAN+rVV10": -0.32, "rev-vdW-DF2": -0.27, "optB88-vdW": -0.41, "HSE06-D3(BJ)": -0.41}, {"member": "bare Mo(110)", "r²SCAN+rVV10": -1.41, "rev-vdW-DF2": -0.91, "optB88-vdW": -1.04}, {"member": "bare TiN(100)", "note": "It binds more strongly beyond a barrier to its entry.", "r²SCAN+rVV10": -0.44, "rev-vdW-DF2": -0.37, "optB88-vdW": -0.51}, {"member": "bare W(110)", "r²SCAN+rVV10": -2.02, "rev-vdW-DF2": -1.49, "optB88-vdW": -1.64}], "agreement": {"margin": 0.1, "all methods": {"on_each_member's_sign": {"agree": 4, "disagree": 0}, "on_each_pair's_order": {"agree": 5, "disagree": 0, "too_close_to_tell": 1}}, "rev-vdW-DF2 against r²SCAN+rVV10": {"on_each_member's_sign": {"agree": 4, "disagree": 0}, "on_each_pair's_order": {"agree": 5, "disagree": 0, "too_close_to_tell": 1}, "mean_difference": 0.287, "mean_absolute_difference_as_percent_of_the_mean_size": 27.4, "mean_absolute_difference_in_changes_between_members_as_percent_of_their_mean_size": 30.8}, "optB88-vdW against r²SCAN+rVV10": {"on_each_member's_sign": {"agree": 4, "disagree": 0}, "on_each_pair's_order": {"agree": 5, "disagree": 0, "too_close_to_tell": 1}, "mean_difference": 0.148, "mean_absolute_difference_as_percent_of_the_mean_size": 21.7, "mean_absolute_difference_in_changes_between_members_as_percent_of_their_mean_size": 30.5}}}, {"quantity": "the energy of the fastest reaction's top on the full layer, from the reactants, in eV", "methods_and_checks": ["Plane-wave PAW DFT on slabs in the DFT code. Learned potentials proposed the structures, r²SCAN+rVV10 converged them, and any other method is a single point on those. Energies have no zero-point terms. Each member has the fastest of its searched reactions, by transition-state theory at 250 °C and 10 Pa, so the sort can change along the series. A product can fall back until its by-product leaves, or until a further step uses it up, which is assumed to take a second. An H atom that splits off an arriving molecule on a metal is assumed not to return. The layer is one packing in a small periodic cell, on an ideal slab, and a missing molecule repeats in every cell. A real layer has a range of gaps, and boundaries and dirt, and can spread aside to make room. A co-reactant can also change it, as by hydrolysing a silane's remaining ligands. So these numbers don't say whether a real film grows. No barrier in a layer has been checked against a measurement. Forty cases on layers were searched again, from another seed and with twice the effort. In r²SCAN+rVV10, 76 bound states moved by 0.06 eV on average (5% of the binding), and three were lower by 0.2 to 0.9 eV. 126 reactions' tops moved by 0.15 eV (13% of their mean distance from the gas's level): 12 were lower by 0.2 to 1.3 eV, and 14 higher by 0.2 to 1.0. So the fastest rate at 250 °C moved over a hundredfold on 17 of 75 faces. Both searches share their potentials and their rules for sites, and can miss the same path. These are calculated steps on ideal slabs, and no forecast of whether or where a film grows, even where the methods agree. A rule that we built on such steps called 22 of 50 published cases of selective deposition rightly (44%), where always saying “no selectivity” gets 25."], "members": [{"member": "amorphous Al₂O₃ with 7.2 OH per nm²", "note": "[C₆H₆N]* + MoO₂Br₂ → Br* + [C₆H₆N]MoO₂Br, where the inhibitor's group is in square brackets. Its top is a constrained structure, and no saddle.", "r²SCAN+rVV10": 1.09, "rev-vdW-DF2": 1.37, "optB88-vdW": 1.17, "HSE06-D3(BJ)": 0.95}, {"member": "bare Mo(110)", "note": "[C₆H₅N]H* + MoO₂Br₂ → [C₆H₅N]MoO₂Br* + HBr, where the inhibitor's group is in square brackets.", "r²SCAN+rVV10": 0.49, "rev-vdW-DF2": 0.6, "optB88-vdW": 0.39}, {"member": "bare TiN(100)", "note": "MoO₂Br₂ → MoO₂Br₂*, between the inhibitors. Its top is a constrained structure, and no saddle.", "r²SCAN+rVV10": 0.41, "rev-vdW-DF2": 0.62, "optB88-vdW": 0.34}], "agreement": {"margin": 0.1, "all methods": {"on_each_member's_sign": {"agree": 3, "disagree": 0}, "on_each_pair's_order": {"agree": 2, "disagree": 0, "too_close_to_tell": 1}}, "rev-vdW-DF2 against r²SCAN+rVV10": {"on_each_member's_sign": {"agree": 3, "disagree": 0}, "on_each_pair's_order": {"agree": 2, "disagree": 0, "too_close_to_tell": 1}, "mean_difference": 0.2, "mean_absolute_difference_as_percent_of_the_mean_size": 30.2, "mean_absolute_difference_in_changes_between_members_as_percent_of_their_mean_size": 25.0}, "optB88-vdW against r²SCAN+rVV10": {"on_each_member's_sign": {"agree": 3, "disagree": 0}, "on_each_pair's_order": {"agree": 2, "disagree": 0, "too_close_to_tell": 1}, "mean_difference": -0.03, "mean_absolute_difference_as_percent_of_the_mean_size": 12.6, "mean_absolute_difference_in_changes_between_members_as_percent_of_their_mean_size": 26.5}}}, {"quantity": "the whole precursor's adsorption energy on the layer with one molecule missing, in eV", "methods_and_checks": ["Plane-wave PAW DFT on slabs in the DFT code. Learned potentials proposed the structures, r²SCAN+rVV10 converged them, and any other method is a single point on those. Energies have no zero-point terms. Each member has the fastest of its searched reactions, by transition-state theory at 250 °C and 10 Pa, so the sort can change along the series. A product can fall back until its by-product leaves, or until a further step uses it up, which is assumed to take a second. An H atom that splits off an arriving molecule on a metal is assumed not to return. The layer is one packing in a small periodic cell, on an ideal slab, and a missing molecule repeats in every cell. A real layer has a range of gaps, and boundaries and dirt, and can spread aside to make room. A co-reactant can also change it, as by hydrolysing a silane's remaining ligands. So these numbers don't say whether a real film grows. No barrier in a layer has been checked against a measurement. Forty cases on layers were searched again, from another seed and with twice the effort. In r²SCAN+rVV10, 76 bound states moved by 0.06 eV on average (5% of the binding), and three were lower by 0.2 to 0.9 eV. 126 reactions' tops moved by 0.15 eV (13% of their mean distance from the gas's level): 12 were lower by 0.2 to 1.3 eV, and 14 higher by 0.2 to 1.0. So the fastest rate at 250 °C moved over a hundredfold on 17 of 75 faces. Both searches share their potentials and their rules for sites, and can miss the same path. These are calculated steps on ideal slabs, and no forecast of whether or where a film grows, even where the methods agree. A rule that we built on such steps called 22 of 50 published cases of selective deposition rightly (44%), where always saying “no selectivity” gets 25."], "members": [{"member": "amorphous Al₂O₃ with 7.2 OH per nm²", "r²SCAN+rVV10": -0.73, "rev-vdW-DF2": -0.48, "optB88-vdW": -0.74, "HSE06-D3(BJ)": -0.89}, {"member": "bare Mo(110)", "r²SCAN+rVV10": -5.73, "rev-vdW-DF2": -5.11, "optB88-vdW": -5.17}, {"member": "bare TiN(100)", "r²SCAN+rVV10": -3.92, "rev-vdW-DF2": -3.39, "optB88-vdW": -3.67}, {"member": "bare W(110)", "r²SCAN+rVV10": -5.87, "rev-vdW-DF2": -5.27, "optB88-vdW": -5.31}], "agreement": {"margin": 0.1, "all methods": {"on_each_member's_sign": {"agree": 4, "disagree": 0}, "on_each_pair's_order": {"agree": 6, "disagree": 0}}, "rev-vdW-DF2 against r²SCAN+rVV10": {"on_each_member's_sign": {"agree": 4, "disagree": 0}, "on_each_pair's_order": {"agree": 6, "disagree": 0}, "mean_difference": 0.5, "mean_absolute_difference_as_percent_of_the_mean_size": 12.3, "mean_absolute_difference_in_changes_between_members_as_percent_of_their_mean_size": 6.8}, "optB88-vdW against r²SCAN+rVV10": {"on_each_member's_sign": {"agree": 4, "disagree": 0}, "on_each_pair's_order": {"agree": 6, "disagree": 0}, "mean_difference": 0.34, "mean_absolute_difference_as_percent_of_the_mean_size": 8.5, "mean_absolute_difference_in_changes_between_members_as_percent_of_their_mean_size": 11.7}}}, {"quantity": "the energy of the fastest reaction's top on the layer with one molecule missing, from the reactants, in eV", "methods_and_checks": ["Plane-wave PAW DFT on slabs in the DFT code. Learned potentials proposed the structures, r²SCAN+rVV10 converged them, and any other method is a single point on those. Energies have no zero-point terms. Each member has the fastest of its searched reactions, by transition-state theory at 250 °C and 10 Pa, so the sort can change along the series. A product can fall back until its by-product leaves, or until a further step uses it up, which is assumed to take a second. An H atom that splits off an arriving molecule on a metal is assumed not to return. The layer is one packing in a small periodic cell, on an ideal slab, and a missing molecule repeats in every cell. A real layer has a range of gaps, and boundaries and dirt, and can spread aside to make room. A co-reactant can also change it, as by hydrolysing a silane's remaining ligands. So these numbers don't say whether a real film grows. No barrier in a layer has been checked against a measurement. Forty cases on layers were searched again, from another seed and with twice the effort. In r²SCAN+rVV10, 76 bound states moved by 0.06 eV on average (5% of the binding), and three were lower by 0.2 to 0.9 eV. 126 reactions' tops moved by 0.15 eV (13% of their mean distance from the gas's level): 12 were lower by 0.2 to 1.3 eV, and 14 higher by 0.2 to 1.0. So the fastest rate at 250 °C moved over a hundredfold on 17 of 75 faces. Both searches share their potentials and their rules for sites, and can miss the same path. These are calculated steps on ideal slabs, and no forecast of whether or where a film grows, even where the methods agree. A rule that we built on such steps called 22 of 50 published cases of selective deposition rightly (44%), where always saying “no selectivity” gets 25."], "members": [{"member": "amorphous Al₂O₃ with 7.2 OH per nm²", "note": "[C₆H₅N]H* + MoO₂Br₂ → [C₆H₅N]MoO₂Br* + HBr, where the inhibitor's group is in square brackets.", "r²SCAN+rVV10": 0.44, "rev-vdW-DF2": 0.56, "optB88-vdW": 0.32, "HSE06-D3(BJ)": 0.28}, {"member": "bare Mo(110)", "note": "MoO₂Br₂ → its products* (Mo–O parted). It's taken to have no barrier, which DFT didn't test."}, {"member": "bare TiN(100)", "note": "No further reaction was searched, since in the learned potential the precursor reacts freely with the face itself. The products of scission of its Mo–Br bond didn't keep their bonds as DFT relaxed them."}, {"member": "bare W(110)", "note": "MoO₂Br₂ → MoO₂Br* + Br*.", "r²SCAN+rVV10": -5.58, "rev-vdW-DF2": -5.05, "optB88-vdW": -5.08}], "agreement": {"margin": 0.1, "all methods": {"on_each_member's_sign": {"agree": 2, "disagree": 0}, "on_each_pair's_order": {"agree": 1, "disagree": 0}}, "rev-vdW-DF2 against r²SCAN+rVV10": {"on_each_member's_sign": {"agree": 2, "disagree": 0}, "on_each_pair's_order": {"agree": 1, "disagree": 0}, "mean_difference": 0.325, "mean_absolute_difference_as_percent_of_the_mean_size": 10.8, "mean_absolute_difference_in_changes_between_members_as_percent_of_their_mean_size": 6.8}, "optB88-vdW against r²SCAN+rVV10": {"on_each_member's_sign": {"agree": 2, "disagree": 0}, "on_each_pair's_order": {"agree": 1, "disagree": 0}, "mean_difference": 0.19, "mean_absolute_difference_as_percent_of_the_mean_size": 10.3, "mean_absolute_difference_in_changes_between_members_as_percent_of_their_mean_size": 10.3}}}]}